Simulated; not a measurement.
{"subject": "Diffusion of H as an interstitial along the Σ11 (113)[1-10] symmetric tilt boundary of Al3Sc (L12)", "series": ["Interstitials diffusing along the Σ11 (113)[1-10] symmetric tilt boundary of Al3Sc (L12), in which the moving element changes", "Diffusion of H as an interstitial along grain boundaries of Al3Sc (L12), in which the boundary changes"], "method": "Plane-wave PAW r²SCAN, at a cutoff of 510 eV, with no spin–orbit coupling, zero-point energy, tunnelling or entropy. The periodic cell has 176 sites and one defect, 10.0 Å from its images. Its size is fixed, as are the atoms at its second boundary, 13.8 Å away. The perfect crystal's cell has 108 sites, and meshes that are about as dense. A learned potential proposed the defect's forms and the hops between them, some of several atoms at once, within about 4.5 Å of the boundary. An optimiser of ours then relaxed on r²SCAN's forces the forms that might be lowest, and the forms and saddles of the lowest routes, aiming at 0.03 eV/Å, on 4 k-points and with a Gaussian smearing of 0.25 eV. Those runs had no spin. Hops in which atoms pass from site to site in a ring round the cell, or that take an antisite about half its width from the rest of the defect, were left out. Each relaxed hop was traced from end to end, in steps that move no atom by more than about 0.7 Å, so a short one may have no points but its ends and its top. No frequencies were calculated. Each energy is a single point on 18 k-points, with a search for lower electronic states, extrapolated from a smearing of 0.15 eV. There the program solves a few k-points and interpolates to the rest, and the search's trials take a coarser mesh. The other methods are such single points on r²SCAN's deciding structures, on 18 k-points, scaled to their own volume of Al3Sc: PBEsol (480 eV, lengths × 0.9961) and RPBE (480 eV, lengths × 1.0128). Lengths, charges and moments are r²SCAN's. A route is a chain of hops that carries H on without end, at least partly along the named direction, and its migration barrier is its highest point over that defect's lowest form. Each migration barrier counts from the lowest state in its own cell, so where the boundary binds the mover it can have a higher one than the crystal and still carry more.", "known_errors": "In random cases without a gap, a second search, twice as hard and on another potential, changed the easiest direction's value by 0.03 eV on average (2% of the mean value), and by over 0.1 eV in 4 of 32, and the other direction's by 0.02 eV on average (1% of the mean value), and by over 0.1 eV in 3 of 32. In tests, mostly of metals' grain boundaries, a new search in a cell of about twice the area changed the easiest direction's value by 0.15 eV on average (8% of the mean value), and by over 0.1 eV in 7 of 12, and the other direction's by 0.13 eV on average (6% of the mean value), and by over 0.1 eV in 3 of 11. One ordered boundary or interface at 0 K isn't a real one, which is more disordered and has many routes.", "lab_check": "Too few measurements could be compared to pass or fail our migration barriers in conducting compounds. The mean error of r²SCAN was 1.56 eV for 3 loosely measured activation energies of guests in films of TiN (205% of their size, with all of ours too high). Such measurements disagree widely, and a film may have open gaps between its grains.", "clean_boundary": {"method": "r²SCAN", "crystal": "L12", "sigma": 11, "disorientation_deg": 50.48, "energy_J_m2": 0.538, "excess_volume_A": 0.29, "work_of_separation_J_m2": 2.57, "roomiest_hole_radius_A": 2.23, "roomiest_hole_radius_in_the_bulk_A": 2.04, "repeat_in_coincidence_cells": 1, "found_by": "A search of 1,468 trials on interatomic potentials, ranked by the learned PET-MAD, varied the grains' slide, the boundary's number of atoms and its repeat, at the crystal's composition. r²SCAN relaxed the lowest candidates, and this is the lowest of those that ended soundly, or the simplest that ties with it."}, "in_the_perfect_crystal": [{"defect": "H as an interstitial", "searched": {"PET-MAD": {"starts": 29, "forms": 3, "paths": 35}, "r²SCAN": {"forms": 2, "paths": 2, "further_tops_looked_at": 2}}, "forms": [{"form": "A", "H": {"neighbours_A": {"Al": [1.8, 1.81], "Sc": [2.07, 2.08]}, "next_atom_beyond_those_A": 2.59, "Voronoi_volume_A3": 9.4, "Bader_charge_e": -1.1}, "over_the_lowest_form_eV": {"r²SCAN": 0.0}}, {"form": "B", "H": {"neighbours_A": {"Al": [1.83, 1.84, 1.84], "Sc": [1.92]}, "next_atom_beyond_those_A": 3.21, "Voronoi_volume_A3": 10.1, "Bader_charge_e": -1.16}, "over_the_lowest_form_eV": {"r²SCAN": 0.0}}], "main_hops": [{"hop": 1, "between_forms": ["A", "A"], "atoms_that_move_A": [["H", 0.9]], "H_at_the_top": {"neighbours_A": {"Al": [1.84, 2.13, 2.14, 2.41], "Sc": [2.03, 2.04]}, "next_atom_beyond_those_A": 3.38, "Voronoi_volume_A3": 9.1, "Bader_charge_e": -1.15}, "top_over_its_two_ends_eV": {"r²SCAN": [0.03, 0.03]}, "top_over_the_lowest_form_eV": {"r²SCAN": 0.03}}, {"hop": 2, "between_forms": ["B", "A"], "atoms_that_move_A": [["H", 1.32]], "H_at_the_top": {"neighbours_A": {"Al": [1.73, 1.73], "Sc": [1.94]}, "next_atom_beyond_those_A": 2.43, "Voronoi_volume_A3": 10.1, "Bader_charge_e": -1.05}, "top_over_its_two_ends_eV": {"r²SCAN": [0.15, 0.16]}, "top_over_the_lowest_form_eV": {"r²SCAN": 0.16}}], "lowest_route_in_any_direction": {"hops_in_a_repeat": 5, "repeat_A": 4.09, "highest_hop": 2, "migration_barrier_eV": {"r²SCAN": 0.16, "PBEsol": 0.2, "RPBE": 0.14}}}], "at_the_boundary": [{"defect": "H as an interstitial", "searched": {"PET-MAD": {"starts": 146, "forms": 75, "paths": 637}, "r²SCAN": {"forms": 21, "paths": 17, "further_tops_looked_at": 29}}, "forms": [{"form": "A", "H": {"height_A": 0.0, "neighbours_A": {"Al": [1.74], "Sc": [1.86, 1.86]}, "next_atom_beyond_those_A": 3.01, "Voronoi_volume_A3": 12.1, "Bader_charge_e": -0.87}, "over_the_lowest_form_eV": {"r²SCAN": 0.0}}, {"form": "B", "H": {"height_A": 0.0, "neighbours_A": {"Al": [1.9, 1.9], "Sc": [1.95, 1.95]}, "next_atom_beyond_those_A": 2.94, "Voronoi_volume_A3": 10.5, "Bader_charge_e": -1.08}, "over_the_lowest_form_eV": {"r²SCAN": 0.06}}, {"form": "C", "H": {"height_A": 0.01, "neighbours_A": {"Al": [1.83, 2.33, 2.35], "Sc": [1.93, 1.94]}, "next_atom_beyond_those_A": 3.2, "Voronoi_volume_A3": 10.7, "Bader_charge_e": -0.94}, "over_the_lowest_form_eV": {"r²SCAN": 0.11}}, {"form": "D", "H": {"height_A": 0.0, "neighbours_A": {"Al": [1.84, 2.33, 2.34], "Sc": [1.94, 1.94]}, "next_atom_beyond_those_A": 3.21, "Voronoi_volume_A3": 10.7, "Bader_charge_e": -0.94}, "over_the_lowest_form_eV": {"r²SCAN": 0.11}}, {"form": "E", "H": {"height_A": 3.24, "neighbours_A": {"Al": [1.8, 1.82], "Sc": [2.02, 2.05]}, "next_atom_beyond_those_A": 2.67, "Voronoi_volume_A3": 9.5, "Bader_charge_e": -1.11}, "over_the_lowest_form_eV": {"r²SCAN": 0.61}}, {"form": "F", "H": {"height_A": 0.0, "neighbours_A": {"Sc": [2.02], "Al": [2.05, 2.06, 2.06, 2.07]}, "next_atom_beyond_those_A": 3.16, "Voronoi_volume_A3": 10.5, "Bader_charge_e": -1.11}, "over_the_lowest_form_eV": {"r²SCAN": 0.61}}, {"form": "G", "H": {"height_A": 3.46, "neighbours_A": {"Al": [1.84, 1.85, 1.86], "Sc": [1.92]}, "next_atom_beyond_those_A": 3.18, "Voronoi_volume_A3": 10.2, "Bader_charge_e": -1.15}, "over_the_lowest_form_eV": {"r²SCAN": 0.64}}, {"form": "H", "H": {"height_A": 4.11, "neighbours_A": {"Al": [1.79, 1.81], "Sc": [2.08, 2.1]}, "next_atom_beyond_those_A": 2.66, "Voronoi_volume_A3": 9.7, "Bader_charge_e": -1.07}, "over_the_lowest_form_eV": {"r²SCAN": 0.69}}, {"form": "I", "H": {"height_A": 0.0, "neighbours_A": {"Al": [1.79, 1.81, 1.81]}, "next_atom_beyond_those_A": 2.95, "Voronoi_volume_A3": 11.4, "Bader_charge_e": -1.12}, "over_the_lowest_form_eV": {"r²SCAN": 0.7}}, {"form": "J", "H": {"height_A": 2.13, "neighbours_A": {"Al": [1.84, 1.84], "Sc": [2.07, 2.14]}, "next_atom_beyond_those_A": 2.48, "Voronoi_volume_A3": 9.5, "Bader_charge_e": -1.12}, "over_the_lowest_form_eV": {"r²SCAN": 0.7}}, {"form": "K", "H": {"height_A": 4.01, "neighbours_A": {"Al": [1.84, 1.84, 1.88], "Sc": [1.92]}, "next_atom_beyond_those_A": 3.17, "Voronoi_volume_A3": 10.2, "Bader_charge_e": -1.14}, "over_the_lowest_form_eV": {"r²SCAN": 0.72}}], "main_hops": [{"hop": 1, "between_forms": ["C", "B"], "atoms_that_move_A": [["H", 1.41]], "H_at_the_top": {"height_A": 0.0, "neighbours_A": {"Al": [1.74], "Sc": [1.85, 1.85]}, "next_atom_beyond_those_A": 2.55, "Voronoi_volume_A3": 10.9, "Bader_charge_e": -0.96}, "top_over_its_two_ends_eV": {"r²SCAN": [0.09, 0.14]}, "top_over_the_lowest_form_eV": {"r²SCAN": 0.2}}, {"hop": 2, "between_forms": ["B", "D"], "atoms_that_move_A": [["H", 1.43]], "H_at_the_top": {"height_A": 0.0, "neighbours_A": {"Al": [1.74], "Sc": [1.85, 1.85]}, "next_atom_beyond_those_A": 2.56, "Voronoi_volume_A3": 10.9, "Bader_charge_e": -0.96}, "top_over_its_two_ends_eV": {"r²SCAN": [0.14, 0.08]}, "top_over_the_lowest_form_eV": {"r²SCAN": 0.2}}, {"hop": 3, "between_forms": ["C", "D"], "atoms_that_move_A": [["H", 3.46]], "H_at_the_top": {"height_A": 0.0, "neighbours_A": {"Al": [1.7, 1.7], "Sc": [1.9]}, "next_atom_beyond_those_A": 3.14, "Voronoi_volume_A3": 12.3, "Bader_charge_e": -1.0}, "top_over_its_two_ends_eV": {"r²SCAN": [0.54, 0.54]}, "top_over_the_lowest_form_eV": {"r²SCAN": 0.65}}, {"hop": 4, "between_forms": ["E", "K"], "atoms_that_move_A": [["H", 1.22]], "H_at_the_top": {"height_A": 3.64, "neighbours_A": {"Al": [1.76, 1.78, 2.28], "Sc": [1.95]}, "next_atom_beyond_those_A": 2.7, "Voronoi_volume_A3": 10.2, "Bader_charge_e": -1.05}, "top_over_its_two_ends_eV": {"r²SCAN": [0.19, 0.09]}, "top_over_the_lowest_form_eV": {"r²SCAN": 0.8}}, {"hop": 5, "between_forms": ["J", "G"], "atoms_that_move_A": [["H", 1.47]], "H_at_the_top": {"height_A": 2.74, "neighbours_A": {"Al": [1.72, 1.72], "Sc": [1.92]}, "next_atom_beyond_those_A": 2.58, "Voronoi_volume_A3": 10.2, "Bader_charge_e": -1.05}, "top_over_its_two_ends_eV": {"r²SCAN": [0.13, 0.2]}, "top_over_the_lowest_form_eV": {"r²SCAN": 0.84}}, {"hop": 6, "between_forms": ["H", "K"], "atoms_that_move_A": [["H", 1.26]], "H_at_the_top": {"height_A": 4.03, "neighbours_A": {"Al": [1.74, 1.77], "Sc": [1.95]}, "next_atom_beyond_those_A": 2.39, "Voronoi_volume_A3": 10.3, "Bader_charge_e": -1.03}, "top_over_its_two_ends_eV": {"r²SCAN": [0.15, 0.12]}, "top_over_the_lowest_form_eV": {"r²SCAN": 0.84}}, {"hop": 7, "between_forms": ["I", "F"], "atoms_that_move_A": [["H", 1.53]], "H_at_the_top": {"height_A": 0.0, "neighbours_A": {"Al": [1.8, 1.81]}, "next_atom_beyond_those_A": 2.36, "Voronoi_volume_A3": 10.8, "Bader_charge_e": -1.02}, "top_over_its_two_ends_eV": {"r²SCAN": [0.19, 0.27]}, "top_over_the_lowest_form_eV": {"r²SCAN": 0.88}}], "lowest_route_along_[1-10]": {"hops_in_a_repeat": 3, "repeat_A": {"[1-10]": 5.78, "[33-2]": 0.0}, "highest_hop": 3, "migration_barrier_eV": {"r²SCAN": 0.65, "PBEsol": 0.61, "RPBE": 0.57}}, "lowest_route_along_[33-2]": {"hops_in_a_repeat": 14, "repeat_A": {"[1-10]": 2.89, "[33-2]": 9.58}, "highest_hop": 7, "migration_barrier_eV": {"r²SCAN": 0.88, "PBEsol": 0.76, "RPBE": 0.77}}}], "result": {"in the perfect crystal": {"migration_barrier_eV": {"r²SCAN": 0.16, "PBEsol": 0.2, "RPBE": 0.14}}, "along [1-10]": {"migration_barrier_eV": {"r²SCAN": 0.65, "PBEsol": 0.61, "RPBE": 0.57}}, "along [33-2]": {"migration_barrier_eV": {"r²SCAN": 0.88, "PBEsol": 0.76, "RPBE": 0.77}}, "segregation_energy_eV_negative_if_bound": {"r²SCAN": -0.81, "PBEsol": -0.69, "RPBE": -0.73}, "easiest_top_over_the_lowest_state_in_the_perfect_crystal_eV": {"r²SCAN": -0.16, "PBEsol": -0.08, "RPBE": -0.17}, "easiest_direction_less_the_perfect_crystal_eV": {"r²SCAN": 0.49, "PBEsol": 0.41, "RPBE": 0.42}, "agreement": "The methods agree on the sign. In r²SCAN, PBEsol and RPBE the migration barrier is higher along the boundary. They span 0.08 eV, or 16% of the largest.", "with_the_segregation_energy_counted": {"about": "That difference plus the segregation energy is the change in the activation energy of the flux that this defect carries, while it's dilute and in equilibrium with the perfect crystal. A strongly bound one soon fills its sites, and then gains less. Another defect may carry more.", "easiest_direction_less_the_perfect_crystal_eV": {"r²SCAN": -0.31, "PBEsol": -0.28, "RPBE": -0.31}, "agreement": "The methods agree on the sign. In r²SCAN, PBEsol and RPBE that flux has a lower activation energy along the boundary. They span 0.03 eV, or 10% of the largest."}, "log10_rates": {"about": "The common logarithm of (kT/h) exp(−E/kT), per second, with that migration barrier as E. The prefactor is assumed, and entropies and correlation are left out, so it may be off by a few powers of ten. It's for a defect that is already there.", "at_100_C": {"easiest direction": {"r²SCAN": 4.1, "PBEsol": 4.7, "RPBE": 5.2, "spread": 1.1}, "perfect crystal": {"r²SCAN": 10.7, "PBEsol": 10.2, "RPBE": 11.0, "spread": 0.8}}, "at_400_C": {"easiest direction": {"r²SCAN": 8.3, "PBEsol": 8.6, "RPBE": 8.9, "spread": 0.6}, "perfect crystal": {"r²SCAN": 11.9, "PBEsol": 11.6, "RPBE": 12.1, "spread": 0.5}}}}, "structures": {"of": "H as an interstitial, at the boundary, relaxed in r²SCAN", "cell_A": [[11.5587, 0.0, 0.0], [-2.8897, 9.584, 0.0], [0.0, 0.0, 27.6791]], "boundary_at_z_A": 13.84, "symbols": "Al Al Sc Al Al Al Al Sc Sc Al Al Al Al Al Sc Al Al Al Al Sc Sc Al Al Al Al Al Al Sc Al Sc Al Al Sc Al Al Al Al Al Sc Al Al Sc Al Al Al Al Al Sc Al Al Sc Al Sc Al Al Al Sc Al Al Al Al Al Sc Al Al Al Al Sc Al Al Al Sc Al Sc Al Al Sc Al Al Al Al Al Sc Al Al Sc Al Al Al Al Al Sc Al Al Sc Al Sc Al Al Al Al Al Al Sc Al Sc Al Al Sc Al Al Al Al Al Sc Al Al Sc Al Al Al Al Al Sc Al Al Sc Al Sc Al Al Al Sc Al Al Al Al Al Sc Al Al Al Al Sc Al Al Al Sc Al Sc Al Al Sc Al Al Al Al Al Sc Al Al Sc Al Al Al Al Al Sc Al Al Sc Al Sc Al Al Al H", "lowest_form_A": [[8.64, 9.56, 0.0], [4.34, 4.7, 0.0], [7.22, 4.83, 0.0], [5.81, 9.56, 0.0], [2.9, 2.57, 1.35], [5.77, 2.57, 1.35], [7.22, 7.4, 1.39], [4.34, 7.4, 1.47], [4.34, 7.4, 26.21], [7.22, 7.4, 26.29], [5.77, 2.57, 26.32], [2.9, 2.57, 26.32], [14.42, 9.56, 0.0], [10.11, 4.7, 0.0], [13.0, 4.83, 0.0], [11.59, 9.56, 0.0], [8.68, 2.57, 1.35], [11.55, 2.57, 1.35], [13.0, 7.4, 1.39], [10.11, 7.4, 1.47], [10.11, 7.4, 26.21], [13.0, 7.4, 26.29], [11.55, 2.57, 26.32], [8.68, 2.57, 26.32], [5.79, 5.19, 2.55], [2.88, 5.19, 2.55], [1.44, 0.46, 2.56], [4.33, 0.41, 2.61], [4.34, 3.05, 3.81], [1.45, 3.05, 3.83], [5.78, 7.84, 3.85], [2.89, 7.85, 3.85], [4.34, 5.66, 5.03], [7.22, 5.67, 5.05], [5.78, 0.88, 5.06], [2.89, 0.88, 5.06], [2.89, 3.5, 6.3], [5.78, 3.5, 6.3], [7.22, 8.28, 6.3], [4.33, 8.27, 6.31], [4.33, 1.32, 7.52], [1.45, 1.31, 7.53], [5.78, 6.1, 7.53], [2.89, 6.1, 7.53], [2.89, 8.72, 8.77], [5.78, 8.71, 8.76], [1.45, 3.92, 8.78], [4.34, 3.93, 8.79], [5.78, 1.75, 9.98], [2.89, 1.75, 9.98], [7.23, 6.54, 10.0], [4.33, 6.54, 10.02], [4.34, 9.19, 11.22], [7.22, 9.11, 11.27], [5.78, 4.4, 11.28], [2.89, 4.41, 11.28], [4.34, 2.2, 12.37], [1.46, 2.2, 12.44], [2.9, 7.02, 12.48], [5.76, 7.02, 12.48], [0.04, 0.03, 13.84], [4.33, 4.89, 13.84], [1.47, 4.79, 13.84], [2.85, 0.04, 13.84], [5.76, 7.02, 15.2], [2.9, 7.02, 15.19], [1.45, 2.2, 15.23], [4.33, 2.2, 15.31], [2.89, 4.41, 16.4], [5.78, 4.4, 16.4], [7.22, 9.11, 16.41], [4.34, 9.19, 16.46], [4.33, 6.54, 17.65], [7.22, 6.54, 17.68], [2.89, 1.75, 17.7], [5.78, 1.75, 17.7], [4.34, 3.93, 18.89], [1.45, 3.92, 18.89], [2.88, 8.72, 18.91], [5.78, 8.71, 18.91], [5.78, 6.1, 20.15], [2.89, 6.1, 20.15], [1.45, 1.31, 20.15], [4.33, 1.32, 20.16], [4.33, 8.27, 21.37], [7.22, 8.28, 21.38], [2.89, 3.5, 21.38], [5.78, 3.5, 21.38], [5.78, 0.88, 22.61], [2.89, 0.88, 22.61], [7.22, 5.67, 22.63], [4.33, 5.66, 22.64], [2.89, 7.84, 23.83], [5.78, 7.84, 23.83], [1.44, 3.05, 23.85], [4.33, 3.05, 23.87], [4.33, 0.41, 25.06], [1.44, 0.47, 25.12], [2.88, 5.19, 25.13], [5.79, 5.19, 25.13], [11.57, 5.19, 2.55], [8.66, 5.19, 2.55], [7.22, 0.47, 2.56], [10.11, 0.41, 2.61], [10.12, 3.05, 3.81], [7.22, 3.05, 3.83], [11.56, 7.84, 3.85], [8.67, 7.84, 3.85], [10.12, 5.66, 5.04], [13.0, 5.67, 5.05], [11.56, 0.88, 5.06], [8.67, 0.88, 5.07], [8.67, 3.49, 6.3], [11.56, 3.49, 6.3], [13.0, 8.28, 6.3], [10.12, 8.27, 6.31], [10.11, 1.32, 7.52], [7.22, 1.31, 7.52], [11.56, 6.1, 7.53], [8.67, 6.1, 7.53], [8.67, 8.71, 8.76], [11.56, 8.72, 8.77], [7.22, 3.92, 8.78], [10.11, 3.93, 8.79], [11.57, 1.74, 9.96], [8.65, 1.75, 9.97], [13.0, 6.54, 10.01], [10.12, 6.54, 10.03], [10.11, 9.18, 11.22], [13.0, 9.13, 11.28], [11.57, 4.41, 11.28], [8.66, 4.41, 11.29], [10.11, 2.18, 12.33], [7.22, 2.19, 12.45], [8.67, 7.03, 12.49], [11.55, 7.02, 12.48], [5.81, 0.03, 13.84], [10.08, 4.91, 13.84], [7.2, 4.78, 13.84], [8.63, 0.02, 13.84], [11.55, 7.02, 15.19], [8.66, 7.03, 15.19], [7.22, 2.19, 15.22], [10.1, 2.18, 15.35], [8.66, 4.41, 16.39], [11.57, 4.4, 16.4], [13.0, 9.13, 16.4], [10.11, 9.18, 16.45], [10.11, 6.54, 17.65], [13.0, 6.54, 17.67], [8.65, 1.75, 17.71], [11.57, 1.74, 17.71], [10.11, 3.93, 18.89], [7.22, 3.92, 18.9], [8.67, 8.71, 18.91], [11.56, 8.72, 18.91], [11.56, 6.1, 20.15], [8.67, 6.1, 20.15], [7.22, 1.31, 20.15], [10.11, 1.32, 20.16], [10.11, 8.27, 21.37], [13.0, 8.28, 21.38], [8.67, 3.49, 21.38], [11.56, 3.49, 21.38], [11.56, 0.88, 22.61], [8.67, 0.88, 22.62], [13.0, 5.67, 22.63], [10.11, 5.66, 22.64], [8.67, 7.84, 23.83], [11.56, 7.84, 23.83], [7.22, 3.05, 23.85], [10.11, 3.05, 23.87], [10.12, 0.41, 25.06], [7.22, 0.47, 25.12], [8.66, 5.19, 25.13], [11.57, 5.19, 25.13], [-1.09, 3.21, 13.84]], "top_of_the_easiest_route_A": [[8.64, 9.56, 0.0], [4.34, 4.7, 0.0], [7.22, 4.83, 0.0], [5.81, 9.56, 0.0], [2.9, 2.57, 1.35], [5.77, 2.57, 1.35], [7.22, 7.4, 1.39], [4.34, 7.4, 1.47], [4.34, 7.4, 26.21], [7.22, 7.4, 26.29], [5.77, 2.57, 26.32], [2.9, 2.57, 26.32], [14.42, 9.56, 0.0], [10.11, 4.7, 0.0], [13.0, 4.83, 0.0], [11.59, 9.56, 0.0], [8.68, 2.57, 1.35], [11.55, 2.57, 1.35], [13.0, 7.4, 1.39], [10.11, 7.4, 1.47], [10.11, 7.4, 26.21], [13.0, 7.4, 26.29], [11.55, 2.57, 26.32], [8.68, 2.57, 26.32], [5.79, 5.19, 2.55], [2.88, 5.19, 2.55], [1.44, 0.47, 2.55], [4.34, 0.41, 2.61], [4.34, 3.05, 3.8], [1.45, 3.05, 3.83], [5.78, 7.84, 3.85], [2.89, 7.84, 3.85], [4.34, 5.66, 5.04], [7.22, 5.67, 5.04], [5.78, 0.88, 5.06], [2.89, 0.88, 5.06], [2.89, 3.5, 6.3], [5.78, 3.5, 6.3], [7.22, 8.28, 6.3], [4.34, 8.27, 6.31], [4.34, 1.32, 7.51], [1.44, 1.31, 7.52], [5.78, 6.1, 7.53], [2.89, 6.1, 7.53], [2.89, 8.72, 8.76], [5.78, 8.72, 8.76], [1.44, 3.92, 8.79], [4.34, 3.93, 8.78], [5.79, 1.75, 9.97], [2.91, 1.74, 9.95], [7.22, 6.54, 10.0], [4.34, 6.54, 10.02], [4.33, 9.18, 11.22], [7.22, 9.12, 11.27], [5.79, 4.4, 11.28], [2.89, 4.41, 11.27], [4.36, 2.18, 12.35], [1.45, 2.2, 12.27], [2.9, 7.02, 12.48], [5.76, 7.01, 12.48], [0.01, 0.06, 13.84], [4.33, 4.87, 13.84], [1.44, 4.75, 13.84], [2.88, 0.05, 13.84], [5.76, 7.01, 15.19], [2.9, 7.02, 15.2], [1.44, 2.2, 15.41], [4.35, 2.18, 15.33], [2.89, 4.41, 16.41], [5.79, 4.4, 16.4], [7.22, 9.12, 16.4], [4.33, 9.18, 16.46], [4.34, 6.54, 17.66], [7.22, 6.54, 17.68], [2.91, 1.73, 17.73], [5.78, 1.75, 17.7], [4.34, 3.93, 18.89], [1.44, 3.92, 18.89], [2.88, 8.72, 18.92], [5.78, 8.72, 18.92], [5.78, 6.1, 20.15], [2.89, 6.1, 20.15], [1.44, 1.31, 20.16], [4.34, 1.32, 20.17], [4.33, 8.27, 21.37], [7.22, 8.28, 21.38], [2.89, 3.5, 21.38], [5.78, 3.5, 21.38], [5.78, 0.88, 22.62], [2.89, 0.88, 22.62], [7.22, 5.67, 22.64], [4.33, 5.66, 22.64], [2.89, 7.84, 23.83], [5.78, 7.84, 23.83], [1.44, 3.05, 23.85], [4.33, 3.05, 23.87], [4.34, 0.41, 25.06], [1.44, 0.47, 25.13], [2.88, 5.19, 25.13], [5.79, 5.19, 25.13], [11.57, 5.19, 2.55], [8.66, 5.19, 2.55], [7.22, 0.47, 2.55], [10.11, 0.41, 2.61], [10.11, 3.05, 3.8], [7.22, 3.05, 3.83], [11.56, 7.84, 3.85], [8.67, 7.84, 3.85], [10.11, 5.66, 5.04], [13.0, 5.67, 5.04], [11.56, 0.88, 5.06], [8.66, 0.88, 5.06], [8.67, 3.5, 6.3], [11.56, 3.5, 6.3], [13.0, 8.28, 6.3], [10.11, 8.27, 6.31], [10.11, 1.32, 7.51], [7.22, 1.31, 7.52], [11.56, 6.1, 7.53], [8.67, 6.1, 7.53], [8.66, 8.71, 8.76], [11.56, 8.71, 8.76], [7.22, 3.93, 8.78], [10.11, 3.93, 8.78], [11.54, 1.74, 9.95], [8.66, 1.75, 9.97], [13.0, 6.55, 9.99], [10.11, 6.55, 10.02], [10.11, 9.19, 11.22], [13.01, 9.12, 11.27], [11.55, 4.41, 11.27], [8.66, 4.41, 11.28], [10.1, 2.19, 12.35], [7.23, 2.19, 12.45], [8.68, 7.02, 12.48], [11.55, 7.03, 12.48], [5.81, 0.02, 13.84], [10.11, 4.88, 13.84], [7.22, 4.76, 13.84], [8.63, 0.02, 13.84], [11.55, 7.02, 15.19], [8.68, 7.02, 15.19], [7.22, 2.19, 15.23], [10.09, 2.19, 15.33], [8.66, 4.41, 16.4], [11.55, 4.41, 16.4], [13.01, 9.12, 16.4], [10.11, 9.19, 16.46], [10.11, 6.55, 17.66], [13.0, 6.54, 17.68], [8.66, 1.75, 17.7], [11.53, 1.74, 17.73], [10.11, 3.93, 18.89], [7.22, 3.93, 18.9], [8.66, 8.71, 18.92], [11.56, 8.71, 18.92], [11.56, 6.1, 20.15], [8.67, 6.1, 20.15], [7.22, 1.31, 20.15], [10.11, 1.32, 20.17], [10.11, 8.27, 21.37], [13.0, 8.28, 21.38], [8.67, 3.5, 21.38], [11.56, 3.5, 21.38], [11.56, 0.88, 22.62], [8.66, 0.88, 22.62], [13.0, 5.67, 22.64], [10.11, 5.66, 22.64], [8.67, 7.84, 23.83], [11.56, 7.84, 23.83], [7.22, 3.05, 23.85], [10.11, 3.05, 23.87], [10.11, 0.41, 25.07], [7.22, 0.47, 25.13], [8.66, 5.19, 25.13], [11.57, 5.19, 25.13], [1.44, 2.85, 13.84]]}, "run_times": ["search for forms and paths on the learned potential PET-MAD (177 atoms): 12,770 s on 16 vCPUs (AMD EPYC).", "r²SCAN relaxations of forms, paths and saddles in the DFT code, 61 runs (109 to 177 atoms): 131 to 2,754 s each on 8 vCPUs (AMD EPYC, Intel Xeon).", "search for forms and paths on the learned potential PET-MAD, 15 runs (109 to 177 atoms): 3 to 908 s each on 8 vCPUs (AMD EPYC, Intel Xeon).", "r²SCAN single point, with a search for lower electronic states, in the DFT code, 19 runs (176 to 177 atoms): 986 to 4,164 s each on 16 vCPUs (AMD EPYC, Intel Xeon).", "PBEsol stresses of the perfect crystal, for its lattice, in the DFT code (4 atoms): 5 s on 16 vCPUs (AMD EPYC).", "PBEsol single point, with a search for lower electronic states, in the DFT code, 5 runs (177 atoms): 24 to 37 s each on one H100.", "RPBE stresses of the perfect crystal, for its lattice, in the DFT code (4 atoms): 5 s on 16 vCPUs (AMD EPYC).", "RPBE single point, with a search for lower electronic states, in the DFT code, 5 runs (177 atoms): 26 to 39 s each on one H100.", "PBEsol single point, with a search for lower electronic states, in the DFT code (176 atoms): 424 s on 16 vCPUs (AMD EPYC).", "RPBE single point, with a search for lower electronic states, in the DFT code (176 atoms): 636 s on 16 vCPUs (Intel Xeon).", "r²SCAN single point, with a search for lower electronic states, in the DFT code, 5 runs (108 to 109 atoms): 245 to 808 s each on 8 vCPUs (AMD EPYC, Intel Xeon).", "PBEsol single point, with a search for lower electronic states, in the DFT code, 4 runs (108 to 109 atoms): 77 to 115 s each on 8 vCPUs (AMD EPYC).", "RPBE single point, with a search for lower electronic states, in the DFT code, 4 runs (108 to 109 atoms): 118 to 518 s each on 8 vCPUs (AMD EPYC, Intel Xeon)."]}